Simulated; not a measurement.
{"formula": "K6EuI8", "space_group": "Fm-3m", "property": "orbital make-up of the electronic states", "method": {"name": "r²SCAN+rVV10, with Löwdin's projections of the states", "program": "our DFT code", "known_error": "In our tests on 61 crystals, our DFT code and VASP agreed within 0.05 eV on a centre and 1 point on a share nine times in ten, but another choice of orbitals often changes a share by 10 to 60% of itself, and typically moves a centre by 0.1 eV, or by 0.3 for an early metal's d and 0.7 for a metal's p."}, "notes": ["Our DFT code projects the states on free atoms' orbitals, made orthogonal by Löwdin's method, and our own script averages over energy, so counts and shares are approximate.", "A shell's centre is the mean energy of the middle 80% of its filled states, over all its element's atoms, and its marks are the means around their 10% and 90% points. Its count includes its share of the bonds, so a formally empty shell has one too.", "Energies are from the valence-band top, and states are counted down to −12 eV, or −17 for K 3p, Eu 5d and I 5p. A shell may have gaps between its marks, so its centre is a mean and needn't be a level. Weight in a distant band can pull a mark far out, and the centre too.", "The shares of the highest filled and the lowest empty state are means over any states that are degenerate with them. Those within 0.3 eV can differ, since a flatter band nearby can outweigh that state.", "The d shell of Eu is wide enough to take in part of the neighbours' states, so its weight in the filled states can be too high.", "These states are calculated without spin–orbit coupling, which would split Eu 4f and I 5p.", "The remaining notes are on the crystal's structure and ground state.", "r²SCAN can make the volume of a compound of divalent Eu 5% too small.", "r²SCAN puts europium's filled 4f states too high, so the real gap may be much wider than r²SCAN's.", "With spin–orbit coupling a gap in r²SCAN+rVV10 is usually too narrow, so it needn't be nearer the real one than the gap without.", "r²SCAN+rVV10 can choose the wrong magnetic order, or give one to a crystal that really has none."], "caution": "Some of these results are doubtful; see the notes after them.", "values": {"filled_shells": {"K 3p": {"electrons_per_atom": 6.0, "centre_eV": -15.22, "lower_mark_eV": -15.3, "upper_mark_eV": -15.2}, "Eu 5d": {"electrons_per_atom": 1.3, "centre_eV": null, "lower_mark_eV": null, "upper_mark_eV": -3.5}, "Eu 4f": {"electrons_per_atom": 7.0, "centre_eV": -0.02, "lower_mark_eV": -0.1, "upper_mark_eV": 0.0}, "I 5p": {"electrons_per_atom": 5.6, "centre_eV": -3.59, "lower_mark_eV": -4.2, "upper_mark_eV": -3.2}}, "shares_within_0.3_eV_of_the_valence_band_top_percent": {"Eu 4f": 99, "I 5p": 1}, "shares_within_0.3_eV_of_the_conduction_band_bottom_percent": {"Eu 5d": 48, "I 5p": 4, "the rest": 48}, "shares_of_the_highest_filled_state_percent": {"Eu 4f": 98, "I 5p": 2}, "shares_of_the_lowest_empty_state_percent": {"I 5p": 1, "the rest": 99}, "other_spins_edge_below_the_valence_band_top_eV": 2.98, "other_spins_edge_above_the_conduction_band_bottom_eV": 0.05, "top_and_bottom_have_opposite_spins": false}, "structure": {"cell": {"a": 13.953}, "sites": [["K", "24d", 0, 0.25, 0.25], ["Eu", "4a", 0, 0, 0], ["I", "8c", 0.25, 0.25, 0.25], ["I", "24e", 0.2338, 0, 0]], "relaxed_in": "r²SCAN+rVV10", "starting_structure": "a guess, made by putting other elements into another crystal's structure, and relaxing or resizing it with learned potentials"}, "ground_state": {"method": "r²SCAN+rVV10", "program": "our DFT code", "energy_above_hull_meV_per_atom": 8, "magnetic_order": "ferromagnetic", "kind_of_order_is_decided_in_this_method": false}, "notes_on_the_results": {"notes": ["Part of Eu 5d lies far down, among the s bands, which pull its lower mark down to −13.7 eV, and can pull its centre too, which comes out at −5.41 eV, so neither is given as a value.", "The highest energy at which K 3p holds most of the states is −15.18 eV, and the next band begins 1.25 eV above that.", "The rest of the states lies in shells that aren't named, such as most elements' outer s, or in no orbital, as between the atoms. At the conduction-band bottom it is so large that the named shells are a poor description. Most metals' empty p shells aren't projected on, so their neighbours' counts and shares take in part of that weight.", "The remaining notes are on the crystal's structure and ground state.", "The magnetic order is undecided, since the lowest states are too close to rank with confidence. The spins lie 9.9 Å or more apart and hardly couple, so they would be paramagnetic at all but the lowest temperatures."]}, "run_times": {"this_property": ["Our DFT code, r²SCAN+rVV10 single point with density of states (15 atoms, 3×3×3 k-mesh, 7×7×7 k-mesh for the density of states, spin-polarised): 1.7 min on 16 vCPUs (Intel Xeon)."]}}